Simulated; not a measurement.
{"material": "I4/mmm NbPd₃(101) on P6₃/mmc GaS(0001)", "family": "metals on semiconductors and insulators", "design": {"substrate": "GaS", "film": "NbPd3", "fit": 1}, "method": "One abrupt interface between two stoichiometric slabs in vacuum, at 0 K, with the film strained to the substrate. Indices are on the axes of each space group's standard setting. Each crystal was relaxed beforehand in r²SCAN+rVV10 in VASP. The learned potential PET-MAD ranked its faces and endings, and with D3 chose the arrangement, and but for magnetic metals and some other magnets set the film's thinning and inner displacements and each slab's far face, which DFT holds as they are. r²SCAN+rVV10 in our DFT code (PAW, 480 eV, dipole correction) relaxed up to 6 Å on each side of the interface, and the same atoms of each slab alone, for up to three pairs of endings. The values are those of the pair with the highest work of separation less the cost of its two cuts, which is the potential's less what the bare slabs gain in DFT. Band edges are those of the unstrained bulk crystals in HSE06, plus any spin–orbit shift from r²SCAN in VASP, lined up by the atoms' potentials in each slab's middle, and followed to the interface along any field there.", "check_against_measurements": {"summary": "The barriers were compared with published measurements on 249 pairs, whatever face was measured and with a pair's two barriers related by its measured gap, and were 0.45 eV off for electrons and 0.53 for holes (root mean square), with the largest misses on wide gaps. Their differences between two substrates under one metal beat predicting none, though for electrons only narrowly without the gaps of over 5 eV, but those between two metals on one substrate didn't: they were 0.44 eV off against 0.38, though 70% of those measured at 0.2 eV or more had the right sign. The works were compared with those of 62 pairs, mostly from liquid drops on ceramics or glass and then raised by 28% (the median by which the solid metals' calculated surface energies exceed their liquids' measured surface tensions), and were 0.76 J/m² too high on average, most of all on nitrides, SiC and diamond, and their differences were worse than predicting none (1.04 against 0.54 J/m²). The dipole is unchecked. Where two metals' barriers were calculated to differ by 0.65 eV or more, the measured difference was typically a third of that, so a ranking of metals is the calculation's, and may not hold in real contacts. The 25 electron barriers that were calculated at 0.6 eV or less, with 1.5 eV or more for holes, were 0.5 eV too low on average. About a fifth of the library was added after this comparison: most of its magnets, ordered alloys and semimetals, every crystal of over 24 atoms, and those with Pr, Nd or a noble gas. Eleven electron barriers with those metals, seven of them Cr's, were then 0.77 eV off, or 0.43 without Cr on BN, which was 2.2 eV too low. Three more were stopped unfinished.", "properties": {"electron barrier": {"bar": "missed, with an error in a change of substrate of 0.63 eV, against a bar of 0.40 and 1.31 for predicting no change", "least_change_taken_as_resolved": "0.65 eV"}, "hole barrier": {"bar": "missed, with an error in a change of substrate of 0.80 eV, against a bar of 0.40 and 1.71 for predicting no change", "least_change_taken_as_resolved": "0.8 eV"}}, "failed": {"a barrier's change between two metals on one substrate": "an error of 0.44 eV, against a bar of 0.40 and 0.38 for predicting no change", "work of separation": "an error in a change of 1.04 J/m², against a bar of 0.45 and 0.54 for predicting no change"}}, "known_limit": "Against measurements of liquid metals on crystals with a gap, this method's works of separation did worse than predicting no change. They are those of ideal, clean faces, and can be many times the measured ones, above all on diamond, SiC and nitrides.", "warnings": ["Nothing tests how far the two crystals would react in time, or whether this interface could be grown. Other faces, endings or oxygen contents can give very different values."], "caution": "Some of these results are doubtful; see the notes after them.", "substrate": {"formula": "GaS", "space_group": "P6_3/mmc", "lattice_lengths_A": [3.578, 3.578, 15.471], "face": "(0001)", "cells_in_the_ending": 1, "outer_planes_before_relaxing": "S, Ga at 1.1 Å", "on_the_relaxed_bare_face": "each element's outermost atom lies at a depth of 0.0 Å for S and 1.1 Å for Ga", "hse06_gap_eV": 2.28, "r2scan_rvv10_gap_without_spin_orbit_coupling_eV": 1.82, "spin_orbit_coupling_included": true, "bare_ionisation_energy_eV": 6.06, "bare_electron_affinity_eV": 3.79}, "film": {"formula": "NbPd3", "space_group": "I4/mmm", "lattice_lengths_A": [3.896, 3.896, 7.995], "face": "(101)", "cells_in_the_ending": 1, "outer_planes_before_relaxing": "Nb, Pd at 0.9 Å, Pd at 1.8 Å, Pd at 2.6 Å", "on_the_relaxed_bare_face": "each element's outermost atom lies at a depth of 0.0 Å for Nb and 0.6 Å for Pd", "note": "The lattice lengths are the unstrained crystal's, and the bare levels the strained film's.", "bare_work_function_eV": 3.52}, "fit": "4 cells of NbPd₃(101) on 6 of GaS(0001), with [1-3-1] along [11-20], in 66.5 Å² and 136 atoms; the film is strained by +0.4% and −4.4% in the plane and +2.0% along its normal", "values": {"electron_barrier_eV": 1.17, "hole_barrier_eV": 1.11, "work_of_separation_J_per_m2": 1.37, "shortest_distance_across_A": 2.38, "interface_dipole_eV": -1.44}, "standard_errors": {"work_of_separation_J_per_m2": 0.27, "electron_barrier_eV": 0.32, "hole_barrier_eV": 0.32, "interface_dipole_eV": 0.88, "shortest_distance_across_A": 0.01}, "definitions": {"electron_barrier_eV": "The substrate's conduction edge less the Fermi level.", "hole_barrier_eV": "The Fermi level less the substrate's valence edge.", "work_of_separation_J_per_m2": "The energy to part the interface into two relaxed slabs, with the film still strained.", "shortest_distance_across_A": "The shortest distance between an atom of the substrate and one of the film.", "interface_dipole_eV": "How far joining raises the film's levels against the substrate's, from where a common vacuum level puts them.", "standard_errors": "Rough allowances for tied endings, a field in a slab, charge in r²SCAN's bands or a semimetal's gap on the k-mesh. They aren't statistical, and leave out the method's own error."}, "search": ["the learned potential PET-MAD, with D3's dispersion, relaxed 48 placings of 3 pairs of endings, and has a work of separation of 1.30 J/m² for this one", "GaS ends, before relaxing and in one cell of its face, in S, Ga at 1.1 Å", "NbPd₃ ends, before relaxing and in one cell of its face, in Nb, Pd at 0.9 Å, Pd at 1.8 Å, Pd at 2.6 Å"], "other_endings": ["in the same DFT with NbPd₃ ending in Pd, Nb at 0.9 Å, Pd at 1.8 Å, Pd at 2.6 Å, which ranks 0.12 J/m² behind: electron barrier 0.56 eV, hole barrier 1.72 eV, dipole +0.32 eV and work of separation 1.03 J/m², with a bare work function of 4.67 eV for NbPd₃ and Pd–S nearest across (its joined cell's furthest atom, of Pd, moved 0.34 Å)", "in the same DFT with NbPd₃ ending in Pd, Pd at 0.9 Å, Nb at 1.8 Å, Pd at 2.6 Å, which ranks 0.31 J/m² behind: electron barrier 0.53 eV, hole barrier 1.74 eV, dipole +0.33 eV and work of separation 0.84 J/m², with a bare work function of 4.65 eV for NbPd₃ and Pd–S nearest across (its joined cell's furthest atom, of Pd, moved 0.24 Å)", "another pair of endings ties with the first, in this ranking or in the potential's alone, so its values could have come first"], "bonding": "shortest distance across 2.38 Å (Pd–S, the film's atom first); contacts within 1.17 times their covalent radii and 0.7 Å of both atoms' shortest: Pd–S 1.5 per nm² at 2.38 Å, Nb–S 10.5 per nm² at 2.41–2.78 Å", "structure": {"cell_A": [[-7.157, 0.0, 0.0], [1.789, -9.297, 0.0], [0.0, 0.0, 50.4]], "symbols": "S Ga Ga S S Ga Ga S S Ga Ga S S Ga Ga S S Ga Ga S S Ga Ga S S Ga Ga S S Ga Ga S S Ga Ga S S Ga Ga S S Ga Ga S S Ga Ga S S Ga Ga S S Ga Ga S S Ga Ga S S Ga Ga S S Ga Ga S S Ga Ga S Pd Pd Pd Nb Pd Pd Pd Nb Pd Pd Pd Nb Pd Pd Pd Nb Pd Pd Pd Nb Pd Pd Pd Nb Pd Pd Pd Nb Pd Pd Pd Nb Pd Pd Pd Nb Pd Pd Pd Nb Pd Pd Pd Nb Pd Pd Pd Nb Pd Pd Pd Nb Pd Pd Pd Nb Pd Pd Pd Nb Pd Pd Pd Nb", "substrate_atoms": 72, "positions_from_the_learned_potential_A": [[-3.58, -4.13, 7.48], [-1.79, -5.16, 8.56], [-1.79, -5.17, 11.01], [-3.58, -4.13, 12.08], [-1.79, -5.16, 15.23], [-3.58, -4.13, 16.31], [-3.58, -4.13, 18.74], [-1.79, -5.16, 19.82], [-3.58, -4.13, 22.97], [-1.79, -5.16, 23.99], [-1.81, -5.18, 26.44], [-3.52, -4.24, 27.75], [-5.37, -1.03, 7.48], [-3.58, -2.06, 8.56], [-3.58, -2.07, 11.01], [-5.37, -1.03, 12.08], [-3.58, -2.07, 15.23], [-5.37, -1.03, 16.31], [-5.37, -1.03, 18.74], [-3.58, -2.07, 19.82], [-5.37, -1.03, 22.97], [-3.57, -2.08, 24.02], [-3.52, -2.14, 26.52], [-5.28, -1.07, 27.65], [0.0, -4.13, 7.48], [-5.37, -5.16, 8.56], [-5.37, -5.17, 11.01], [-0.0, -4.13, 12.08], [-5.37, -5.16, 15.23], [-0.0, -4.13, 16.31], [-0.0, -4.13, 18.74], [-5.37, -5.16, 19.82], [-0.0, -4.13, 22.97], [-5.35, -5.17, 24.02], [-5.27, -5.17, 26.49], [0.04, -4.13, 27.52], [-1.79, -1.03, 7.48], [-0.0, -2.06, 8.56], [0.0, -2.07, 11.01], [-1.79, -1.03, 12.08], [-0.0, -2.07, 15.23], [-1.79, -1.03, 16.31], [-1.79, -1.03, 18.74], [-0.0, -2.07, 19.82], [-1.79, -1.03, 22.97], [-0.0, -2.05, 24.04], [-0.02, -2.0, 26.57], [-1.86, -1.01, 27.81], [-1.79, -7.23, 7.48], [-0.0, -8.26, 8.56], [0.0, -8.26, 11.01], [-1.79, -7.23, 12.08], [-0.0, -8.26, 15.23], [-1.79, -7.23, 16.31], [-1.79, -7.23, 18.74], [-0.0, -8.26, 19.82], [-1.79, -7.23, 22.97], [-0.01, -8.26, 24.03], [-0.07, -8.3, 26.51], [-1.84, -7.17, 27.62], [-5.37, -7.23, 7.48], [-3.58, -8.26, 8.56], [-3.58, -8.26, 11.01], [-5.37, -7.23, 12.08], [-3.58, -8.26, 15.23], [-5.37, -7.23, 16.31], [-5.37, -7.23, 18.74], [-3.58, -8.26, 19.82], [-5.37, -7.23, 22.97], [-3.57, -8.27, 24.02], [-3.55, -8.31, 26.49], [-5.38, -7.29, 27.56], [-5.14, -2.41, 42.92], [-3.66, -4.53, 42.15], [-3.06, -1.98, 41.23], [-1.6, -4.07, 40.48], [-4.15, -3.82, 39.47], [-3.57, -1.27, 38.6], [-2.1, -3.37, 37.73], [-4.66, -3.12, 36.84], [-3.19, -5.19, 35.96], [-2.62, -2.63, 35.05], [-5.19, -2.39, 34.17], [-3.7, -4.47, 33.27], [-3.14, -1.93, 32.39], [-1.69, -4.03, 31.44], [-4.21, -3.75, 30.48], [0.36, -3.62, 29.97], [-4.24, -7.06, 42.92], [-2.76, -9.18, 42.15], [-2.17, -6.63, 41.23], [-0.7, -8.72, 40.48], [-3.26, -8.47, 39.47], [-2.68, -5.92, 38.6], [-1.21, -8.01, 37.73], [-3.77, -7.77, 36.84], [-4.09, -0.54, 35.96], [-1.72, -7.29, 35.07], [-4.28, -7.04, 34.17], [-2.81, -9.14, 33.31], [-2.22, -6.58, 32.44], [-0.76, -8.67, 31.44], [-3.34, -8.42, 30.61], [1.31, -8.13, 29.93], [-2.01, -0.08, 42.92], [-0.53, -2.21, 42.15], [-5.3, -8.96, 41.23], [-5.63, -1.74, 40.48], [-1.02, -1.5, 39.47], [1.35, -8.25, 38.6], [-6.13, -1.04, 37.73], [-1.53, -0.79, 36.84], [-0.06, -2.87, 35.96], [-6.65, -0.31, 35.07], [-2.06, -0.07, 34.17], [-0.6, -2.16, 33.27], [-5.37, -8.91, 32.44], [-5.72, -1.71, 31.46], [-1.11, -1.47, 30.52], [-3.74, -1.11, 29.85], [-1.11, -4.73, 42.92], [0.37, -6.85, 42.15], [-6.2, -4.31, 41.23], [-4.73, -6.39, 40.48], [-0.13, -6.15, 39.47], [0.45, -3.6, 38.6], [-5.23, -5.69, 37.73], [-0.64, -5.44, 36.84], [0.83, -7.51, 35.96], [-5.75, -4.96, 35.08], [-1.15, -4.72, 34.18], [0.32, -6.82, 33.31], [-6.25, -4.26, 32.46], [-4.77, -6.28, 31.44], [-0.18, -6.12, 30.57], [-2.68, -5.99, 29.83]], "relaxed_positions_A": [[-3.58, -4.13, 7.48], [-1.79, -5.16, 8.56], [-1.79, -5.17, 11.01], [-3.58, -4.13, 12.08], [-1.79, -5.16, 15.23], [-3.58, -4.13, 16.31], [-3.58, -4.13, 18.74], [-1.79, -5.16, 19.82], [-3.58, -4.13, 22.97], [-1.78, -5.15, 24.0], [-1.73, -5.14, 26.44], [-3.5, -4.21, 27.72], [-5.37, -1.03, 7.48], [-3.58, -2.06, 8.56], [-3.58, -2.07, 11.01], [-5.37, -1.03, 12.08], [-3.58, -2.07, 15.23], [-5.37, -1.03, 16.31], [-5.37, -1.03, 18.74], [-3.58, -2.07, 19.82], [-5.37, -1.03, 22.97], [-3.61, -2.08, 24.07], [-3.15, -2.13, 26.47], [-4.9, -1.0, 27.61], [0.0, -4.13, 7.48], [-5.37, -5.16, 8.56], [-5.37, -5.17, 11.01], [0.0, -4.13, 12.08], [-5.37, -5.16, 15.23], [0.0, -4.13, 16.31], [0.0, -4.13, 18.74], [-5.37, -5.16, 19.82], [0.0, -4.13, 22.97], [-5.36, -5.16, 24.01], [-5.27, -5.09, 26.49], [0.07, -3.91, 27.51], [-1.79, -1.03, 7.48], [-0.0, -2.06, 8.56], [0.0, -2.07, 11.01], [-1.79, -1.03, 12.08], [0.0, -2.07, 15.23], [-1.79, -1.03, 16.31], [-1.79, -1.03, 18.74], [0.0, -2.07, 19.82], [-1.79, -1.03, 22.97], [0.01, -2.08, 24.03], [-0.63, -1.92, 26.33], [-1.81, -0.19, 28.75], [-1.79, -7.23, 7.48], [-0.0, -8.26, 8.56], [0.0, -8.26, 11.01], [-1.79, -7.23, 12.08], [0.0, -8.26, 15.23], [-1.79, -7.23, 16.31], [-1.79, -7.23, 18.74], [0.0, -8.26, 19.82], [-1.79, -7.23, 22.97], [-0.02, -8.27, 24.09], [0.61, -8.82, 26.43], [-1.68, -7.02, 27.7], [-5.37, -7.23, 7.48], [-3.58, -8.26, 8.56], [-3.58, -8.26, 11.01], [-5.37, -7.23, 12.08], [-3.58, -8.26, 15.23], [-5.37, -7.23, 16.31], [-5.37, -7.23, 18.74], [-3.58, -8.26, 19.82], [-5.37, -7.23, 22.97], [-3.57, -8.27, 24.07], [-3.29, -8.23, 26.54], [-5.22, -7.22, 27.56], [-5.18, -2.21, 43.01], [-3.7, -4.33, 42.24], [-3.11, -1.78, 41.32], [-1.64, -3.87, 40.57], [-4.2, -3.62, 39.56], [-3.62, -1.07, 38.69], [-2.15, -3.16, 37.82], [-4.7, -2.92, 36.93], [-3.24, -4.99, 36.04], [-2.66, -2.44, 35.17], [-5.22, -2.19, 34.26], [-3.73, -4.26, 33.35], [-3.17, -1.75, 32.49], [-1.76, -3.83, 31.45], [-4.28, -3.52, 30.56], [0.33, -3.43, 29.96], [-4.28, -6.86, 43.01], [-2.81, -8.98, 42.24], [-2.21, -6.43, 41.32], [-0.75, -8.52, 40.57], [-3.3, -8.27, 39.56], [-2.72, -5.72, 38.69], [-1.25, -7.81, 37.82], [-3.81, -7.56, 36.93], [-4.13, -0.34, 36.04], [-1.75, -7.08, 35.15], [-4.31, -6.84, 34.25], [-2.83, -8.93, 33.38], [-2.26, -6.36, 32.48], [-0.83, -8.47, 31.58], [-3.39, -8.2, 30.69], [1.27, -7.85, 29.97], [-2.05, 0.12, 43.01], [-0.57, -2.0, 42.24], [-5.34, -8.75, 41.32], [-5.67, -1.54, 40.57], [-1.06, -1.3, 39.56], [1.31, -8.05, 38.69], [-6.17, -0.84, 37.82], [-1.57, -0.59, 36.93], [-0.11, -2.66, 36.04], [-6.67, -0.11, 35.16], [-2.07, 0.11, 34.26], [-0.62, -1.97, 33.35], [-5.39, -8.7, 32.5], [-5.74, -1.49, 31.56], [-1.11, -1.32, 30.71], [-3.84, -0.94, 29.86], [-1.15, -4.53, 43.01], [0.32, -6.65, 42.24], [-6.24, -4.11, 41.32], [-4.77, -6.19, 40.57], [-0.17, -5.94, 39.56], [0.41, -3.4, 38.69], [-5.28, -5.49, 37.82], [-0.68, -5.24, 36.93], [0.79, -7.31, 36.04], [-5.78, -4.76, 35.16], [-1.19, -4.52, 34.25], [0.3, -6.62, 33.37], [-6.3, -4.06, 32.51], [-4.76, -6.02, 31.53], [-0.21, -5.89, 30.69], [-2.66, -5.87, 29.78]], "largest_force_eV_per_A": 0.068}, "notes_on_the_results": {"warnings": ["The joined cell has rearranged, moving an atom of S in GaS by 1.5 Å, and another search could end elsewhere.", "The crystals have begun to react or mix, and the values include that. These atoms have lost at least half of their shortest bonds to their own crystal, and are bonded to the other: 1 S of GaS (from Ga to Pd)."]}, "run_times": ["structure search with the learned potential PET-MAD and D3 (136 atoms): 274 s on 16 vCPUs (AMD EPYC).", "r²SCAN+rVV10 potentials and edges of a bulk crystal in our DFT code (8 atoms): 5 s on 16 vCPUs (AMD EPYC).", "HSE06 band edges of a bulk crystal in our DFT code (8 atoms): 5 s on 16 vCPUs (AMD EPYC).", "r²SCAN+rVV10 relaxation of a slab in our DFT code, 7 runs (64 to 136 atoms): 15 to 713 s each on 16 vCPUs (AMD EPYC, Intel Xeon).", "r²SCAN+rVV10 single point of a slab in our DFT code, 3 runs (136 atoms): 226 to 473 s each on 60 vCPUs (Intel Xeon).", "r²SCAN+rVV10 single point of a slab in our DFT code, 4 runs (64 to 72 atoms): 61 to 154 s each on 16 vCPUs (AMD EPYC, Intel Xeon)."]}